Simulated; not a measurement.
{"series": "Selective deposition: each precursor on a layer of Hhfac [hexafluoroacetylacetone (enol)] on bare Cu(111)", "what_changes": "the precursor", "about": "These values are gathered from the members' own records, and the series may have further members that aren't given here. A pair of members is compared in the methods that have both. The methods disagree on it if two put it in opposite orders, each by more than any stated margin, and it's otherwise too close to tell if one is within that margin. Signs are counted likewise. A percentage is null where the mean size is within the margin. Agreement between methods doesn't show that they're right.", "quantities": [{"quantity": "the whole precursor's adsorption energy on the full layer, in eV", "methods_and_checks": ["Plane-wave PAW DFT on slabs in the DFT code. Learned potentials proposed the structures, r²SCAN+rVV10 converged them, and any other method is a single point on those. Energies have no zero-point terms. Each member has the fastest of its searched reactions, by transition-state theory at 250 °C and 10 Pa, so the sort can change along the series. A product can fall back until its by-product leaves, or until a further step uses it up, which is assumed to take a second. An H atom that splits off an arriving molecule on a metal is assumed not to return. The layer is one packing in a small periodic cell, on an ideal slab, and a missing molecule repeats in every cell. A real layer has a range of gaps, and boundaries and dirt, and can spread aside to make room. A co-reactant can also change it, as by hydrolysing a silane's remaining ligands. So these numbers don't say whether a real film grows. No barrier in a layer has been checked against a measurement. Forty cases on layers were searched again, from another seed and with twice the effort. In r²SCAN+rVV10, 76 bound states moved by 0.06 eV on average (5% of the binding), and three were lower by 0.2 to 0.9 eV. 126 reactions' tops moved by 0.15 eV (13% of their mean distance from the gas's level): 12 were lower by 0.2 to 1.3 eV, and 14 higher by 0.2 to 1.0. So the fastest rate at 250 °C moved over a hundredfold on 17 of 75 faces. Both searches share their potentials and their rules for sites, and can miss the same path. These are calculated steps on ideal slabs, and no forecast of whether or where a film grows, even where the methods agree. A rule that we built on such steps called 22 of 50 published cases of selective deposition rightly (44%), where always saying “no selectivity” gets 25."], "members": [{"member": "Hf(NMe₂)₄ [tetrakis(dimethylamido)hafnium]", "r²SCAN+rVV10": -0.64, "rev-vdW-DF2": -0.5, "optB88-vdW": -0.83}, {"member": "HfCl₄ [hafnium tetrachloride]", "r²SCAN+rVV10": -0.45, "rev-vdW-DF2": -0.31, "optB88-vdW": -0.51}, {"member": "HfCp(NMe₂)₃ [(cyclopentadienyl)tris(dimethylamido)hafnium]", "r²SCAN+rVV10": -0.68, "rev-vdW-DF2": -0.53, "optB88-vdW": -0.85}, {"member": "Ru(EtCp)₂ [bis(ethylcyclopentadienyl)ruthenium]", "r²SCAN+rVV10": -0.7, "rev-vdW-DF2": -0.44, "optB88-vdW": -0.78}, {"member": "RuO₄ [ruthenium tetroxide]", "r²SCAN+rVV10": -3.74, "rev-vdW-DF2": -2.46, "optB88-vdW": -2.66}]}, {"quantity": "the energy of the fastest reaction's top on the full layer, from the reactants, in eV", "methods_and_checks": ["Plane-wave PAW DFT on slabs in the DFT code. Learned potentials proposed the structures, r²SCAN+rVV10 converged them, and any other method is a single point on those. Energies have no zero-point terms. Each member has the fastest of its searched reactions, by transition-state theory at 250 °C and 10 Pa, so the sort can change along the series. A product can fall back until its by-product leaves, or until a further step uses it up, which is assumed to take a second. An H atom that splits off an arriving molecule on a metal is assumed not to return. The layer is one packing in a small periodic cell, on an ideal slab, and a missing molecule repeats in every cell. A real layer has a range of gaps, and boundaries and dirt, and can spread aside to make room. A co-reactant can also change it, as by hydrolysing a silane's remaining ligands. So these numbers don't say whether a real film grows. No barrier in a layer has been checked against a measurement. Forty cases on layers were searched again, from another seed and with twice the effort. In r²SCAN+rVV10, 76 bound states moved by 0.06 eV on average (5% of the binding), and three were lower by 0.2 to 0.9 eV. 126 reactions' tops moved by 0.15 eV (13% of their mean distance from the gas's level): 12 were lower by 0.2 to 1.3 eV, and 14 higher by 0.2 to 1.0. So the fastest rate at 250 °C moved over a hundredfold on 17 of 75 faces. Both searches share their potentials and their rules for sites, and can miss the same path. These are calculated steps on ideal slabs, and no forecast of whether or where a film grows, even where the methods agree. A rule that we built on such steps called 22 of 50 published cases of selective deposition rightly (44%), where always saying “no selectivity” gets 25."], "members": [{"member": "Hf(NMe₂)₄ [tetrakis(dimethylamido)hafnium]", "note": "Hf(NMe₂)₄ → C₈H₂₃HfN₄* + H*, by C–H scission. Somewhere on its path inhibitors have moved across the face, with no barrier calculated for that.", "r²SCAN+rVV10": 0.18, "rev-vdW-DF2": 0.59, "optB88-vdW": 0.11}, {"member": "HfCl₄ [hafnium tetrachloride]", "note": "[C₅HF₆O₂]* + HfCl₄ → Cl* + [C₅HF₆O₂]HfCl₃*, where the inhibitor's group is in square brackets. Its top is a constrained structure, and no saddle. Its product has no bond to the surface, and may desorb.", "r²SCAN+rVV10": 0.14, "rev-vdW-DF2": 0.35, "optB88-vdW": 0.08}, {"member": "HfCp(NMe₂)₃ [(cyclopentadienyl)tris(dimethylamido)hafnium]", "note": "HfCp(NMe₂)₃ → C₁₁H₂₂HfN₃* + H*, by C–H scission. Its product has a HfC₁₁H₂₂N₃ with no bond to the face or the layer. Whether that would stay wasn't calculated. Somewhere on its path inhibitors have moved across the face, with no barrier calculated for that.", "r²SCAN+rVV10": 0.61, "rev-vdW-DF2": 0.97, "optB88-vdW": 0.51}, {"member": "Ru(EtCp)₂ [bis(ethylcyclopentadienyl)ruthenium]", "note": "Ru(EtCp)₂ → C₁₄H₁₇Ru* + H*, by C–H scission. Somewhere on its path inhibitors have moved across the face, with no barrier calculated for that.", "r²SCAN+rVV10": 0.84, "rev-vdW-DF2": 1.22, "optB88-vdW": 0.89}, {"member": "RuO₄ [ruthenium tetroxide]", "note": "RuO₄ → RuO₃* + O*. Somewhere on its path inhibitors have moved across the face, with no barrier calculated for that.", "r²SCAN+rVV10": -2.79, "rev-vdW-DF2": -1.43, "optB88-vdW": -1.61}]}, {"quantity": "the whole precursor's adsorption energy on the layer with one molecule missing, in eV", "methods_and_checks": ["Plane-wave PAW DFT on slabs in the DFT code. Learned potentials proposed the structures, r²SCAN+rVV10 converged them, and any other method is a single point on those. Energies have no zero-point terms. Each member has the fastest of its searched reactions, by transition-state theory at 250 °C and 10 Pa, so the sort can change along the series. A product can fall back until its by-product leaves, or until a further step uses it up, which is assumed to take a second. An H atom that splits off an arriving molecule on a metal is assumed not to return. The layer is one packing in a small periodic cell, on an ideal slab, and a missing molecule repeats in every cell. A real layer has a range of gaps, and boundaries and dirt, and can spread aside to make room. A co-reactant can also change it, as by hydrolysing a silane's remaining ligands. So these numbers don't say whether a real film grows. No barrier in a layer has been checked against a measurement. Forty cases on layers were searched again, from another seed and with twice the effort. In r²SCAN+rVV10, 76 bound states moved by 0.06 eV on average (5% of the binding), and three were lower by 0.2 to 0.9 eV. 126 reactions' tops moved by 0.15 eV (13% of their mean distance from the gas's level): 12 were lower by 0.2 to 1.3 eV, and 14 higher by 0.2 to 1.0. So the fastest rate at 250 °C moved over a hundredfold on 17 of 75 faces. Both searches share their potentials and their rules for sites, and can miss the same path. These are calculated steps on ideal slabs, and no forecast of whether or where a film grows, even where the methods agree. A rule that we built on such steps called 22 of 50 published cases of selective deposition rightly (44%), where always saying “no selectivity” gets 25."], "members": [{"member": "Hf(NMe₂)₄ [tetrakis(dimethylamido)hafnium]", "r²SCAN+rVV10": -1.17, "rev-vdW-DF2": -0.86, "optB88-vdW": -1.31}, {"member": "HfCl₄ [hafnium tetrachloride]", "r²SCAN+rVV10": -1.24, "rev-vdW-DF2": -0.66, "optB88-vdW": -0.85}, {"member": "HfCp(NMe₂)₃ [(cyclopentadienyl)tris(dimethylamido)hafnium]", "r²SCAN+rVV10": -1.24, "rev-vdW-DF2": -0.91, "optB88-vdW": -1.43}, {"member": "Ru(EtCp)₂ [bis(ethylcyclopentadienyl)ruthenium]", "r²SCAN+rVV10": -1.43, "rev-vdW-DF2": -1.1, "optB88-vdW": -1.51}, {"member": "RuO₄ [ruthenium tetroxide]", "r²SCAN+rVV10": -3.76, "rev-vdW-DF2": -2.63, "optB88-vdW": -2.82}]}, {"quantity": "the energy of the fastest reaction's top on the layer with one molecule missing, from the reactants, in eV", "methods_and_checks": ["Plane-wave PAW DFT on slabs in the DFT code. Learned potentials proposed the structures, r²SCAN+rVV10 converged them, and any other method is a single point on those. Energies have no zero-point terms. Each member has the fastest of its searched reactions, by transition-state theory at 250 °C and 10 Pa, so the sort can change along the series. A product can fall back until its by-product leaves, or until a further step uses it up, which is assumed to take a second. An H atom that splits off an arriving molecule on a metal is assumed not to return. The layer is one packing in a small periodic cell, on an ideal slab, and a missing molecule repeats in every cell. A real layer has a range of gaps, and boundaries and dirt, and can spread aside to make room. A co-reactant can also change it, as by hydrolysing a silane's remaining ligands. So these numbers don't say whether a real film grows. No barrier in a layer has been checked against a measurement. Forty cases on layers were searched again, from another seed and with twice the effort. In r²SCAN+rVV10, 76 bound states moved by 0.06 eV on average (5% of the binding), and three were lower by 0.2 to 0.9 eV. 126 reactions' tops moved by 0.15 eV (13% of their mean distance from the gas's level): 12 were lower by 0.2 to 1.3 eV, and 14 higher by 0.2 to 1.0. So the fastest rate at 250 °C moved over a hundredfold on 17 of 75 faces. Both searches share their potentials and their rules for sites, and can miss the same path. These are calculated steps on ideal slabs, and no forecast of whether or where a film grows, even where the methods agree. A rule that we built on such steps called 22 of 50 published cases of selective deposition rightly (44%), where always saying “no selectivity” gets 25."], "members": [{"member": "Hf(NMe₂)₄ [tetrakis(dimethylamido)hafnium]", "note": "Hf(NMe₂)₄ → C₈H₂₃HfN₄* + H*, by C–H scission. Its product has a HfC₈H₂₃N₄ with no bond to the face or the layer. Whether that would stay wasn't calculated. Somewhere on its path inhibitors have moved across the face, with no barrier calculated for that.", "r²SCAN+rVV10": -0.65, "rev-vdW-DF2": -0.36, "optB88-vdW": -0.85}, {"member": "HfCl₄ [hafnium tetrachloride]", "note": "HfCl₄ → HfCl₃* + Cl*. Somewhere on its path inhibitors have moved across the face, with no barrier calculated for that.", "r²SCAN+rVV10": -1.02, "rev-vdW-DF2": -0.43, "optB88-vdW": -0.6}, {"member": "HfCp(NMe₂)₃ [(cyclopentadienyl)tris(dimethylamido)hafnium]", "note": "HfCp(NMe₂)₃ → C₁₁H₂₂HfN₃* + H*, by C–H scission. Its product has a HfC₁₁H₂₂N₃ with no bond to the face or the layer. Whether that would stay wasn't calculated. Somewhere on its path inhibitors have moved across the face, with no barrier calculated for that.", "r²SCAN+rVV10": -0.64, "rev-vdW-DF2": -0.32, "optB88-vdW": -0.78}, {"member": "Ru(EtCp)₂ [bis(ethylcyclopentadienyl)ruthenium]", "note": "Ru(EtCp)₂ → C₁₄H₁₇Ru* + H*, by C–H scission. Somewhere on its path inhibitors have moved across the face, with no barrier calculated for that.", "r²SCAN+rVV10": 0.29, "rev-vdW-DF2": 0.73, "optB88-vdW": 0.42}, {"member": "RuO₄ [ruthenium tetroxide]", "note": "RuO₄ → RuO₃* + O*. Somewhere on its path inhibitors have moved across the face, with no barrier calculated for that.", "r²SCAN+rVV10": -3.07, "rev-vdW-DF2": -2.01, "optB88-vdW": -2.16}]}]}